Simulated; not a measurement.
{"formula": "Ra2LaPaO6", "space_group": "Fm-3m", "property": "orbital make-up of the electronic states", "method": {"name": "r²SCAN, with Löwdin's projections of the states", "program": "our DFT code", "known_error": "In our tests on 61 crystals, our DFT code and VASP agreed within 0.05 eV on a centre and 1 point on a share nine times in ten, but another choice of orbitals often changes a share by 10 to 60% of itself, and typically moves a centre by 0.1 eV, or by 0.3 for an early metal's d and 0.7 for a metal's p."}, "notes": ["Our DFT code projects the states on free atoms' orbitals, made orthogonal by Löwdin's method, and our own script averages over energy, so counts and shares are approximate.", "A shell's centre is the mean energy of the middle 80% of its filled states, over all its element's atoms, and its marks are the means around their 10% and 90% points. Its count includes its share of the bonds, so a formally empty shell has one too.", "What a shell has below the lowest energy that is counted, as in the 2s bands of N, O and F, is left out, so its count can be short.", "Energies are from the valence-band top, and states are counted down to −12 eV. A shell may have gaps between its marks, so its centre is a mean and needn't be a level. Weight in a distant band can pull a mark far out, and the centre too.", "In reality the 5f states of Pa are much changed by spin–orbit coupling and by correlation, which are left out, so their figures are only a rough guide.", "The shares of the highest filled and the lowest empty state are means over any states that are degenerate with them. Those within 0.3 eV can differ, since a flatter band nearby can outweigh that state.", "The rest of the states lies in shells that aren't named, such as most elements' outer s, or in no orbital, as between the atoms. Most metals' empty p shells aren't projected on, so their neighbours' counts and shares take in part of that weight.", "The empty d shell of Ra is projected on for the shares, and not for the counts.", "The d shells of Ra, La and Pa are wide enough to take in part of the neighbours' states, so their weight in the filled states can be too high.", "The f shell of La is empty in the free atom, so its count is mixed in from other states, and its weight in the filled states depends much on the projection.", "The remaining notes are on the crystal's structure and ground state.", "Nearly all the compounds of Ra from which the hull is built are copies of like elements' compounds, so a missing competing phase is likelier than usual.", "Few compounds of Pa have been made, so a missing competing phase is likelier than usual.", "Where empty 5f levels set the gap, that in r²SCAN can be far narrower than a hybrid functional's, and we haven't tested it against measurement.", "With spin–orbit coupling a gap in r²SCAN is usually too narrow, so it needn't be nearer the real one than the gap without."], "structure": {"cell": {"a": 9.101}, "sites": [["Ra", "8c", 0.25, 0.25, 0.25], ["La", "4a", 0, 0, 0], ["Pa", "4b", 0.5, 0.5, 0.5], ["O", "24e", 0.261, 0, 0]], "relaxed_in": "r²SCAN", "starting_structure": "a guess, made by putting other elements into another crystal's structure, with its cell estimated from like compounds, by learned potentials and a fit to DFT's volumes"}, "values": {"filled_shells": {"La 5d": {"electrons_per_atom": 1.3, "centre_eV": -2.37, "lower_mark_eV": -5.0, "upper_mark_eV": -1.1}, "La 4f": {"electrons_per_atom": 0.3, "centre_eV": -1.28, "lower_mark_eV": -2.5, "upper_mark_eV": -0.2}, "Pa 6d": {"electrons_per_atom": 1.8, "centre_eV": -2.76, "lower_mark_eV": -5.1, "upper_mark_eV": -2.2}, "Pa 5f": {"electrons_per_atom": 1.6, "centre_eV": -1.52, "lower_mark_eV": -2.2, "upper_mark_eV": -0.3}, "O 2p": {"electrons_per_atom": 4.9, "centre_eV": -1.69, "lower_mark_eV": -2.9, "upper_mark_eV": -0.5}}, "shares_within_0.3_eV_of_the_valence_band_top_percent": {"O 2p": 76, "Pa 5f": 9, "La 4f": 2, "Ra 6d": 1, "La 5d": 1, "the rest": 11}, "shares_within_0.3_eV_of_the_conduction_band_bottom_percent": {"Pa 5f": 96, "Ra 6d": 3, "the rest": 1}, "shares_of_the_highest_filled_state_percent": {"O 2p": 79, "Pa 5f": 7, "La 4f": 1, "the rest": 12}, "shares_of_the_lowest_empty_state_percent": {"Pa 5f": 95, "Ra 6d": 3, "the rest": 2}}, "ground_state": {"method": "r²SCAN", "program": "our DFT code", "energy_above_hull_meV_per_atom": 0, "magnetic_order": "none"}, "run_times": {"this_property": ["Our DFT code, r²SCAN single point with density of states, 2 runs (10 atoms, 5×5×5 k-mesh, 11×11×11 k-mesh for the density of states): 13 to 14 s each on 16 vCPUs (Intel Xeon).", "Of these, the runs added for the analysis of the shells (methods run: r²SCAN) used 3.7 vCPU-minutes.", "Of these, the runs added for the analysis of the band edges (methods run: r²SCAN) used 3.5 vCPU-minutes.", "A calculation may also rest on runs that weren't added for it."]}}